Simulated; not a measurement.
{"formula": "AlNb3(AsO4)6", "space_group": "R3", "property": "orbital make-up of the electronic states", "method": {"name": "r²SCAN, with Löwdin's projections of the states", "program": "our DFT code", "known_error": "In our tests on 61 crystals, our DFT code and VASP agreed within 0.05 eV on a centre and 1 point on a share nine times in ten, but another choice of orbitals often changes a share by 10 to 60% of itself, and typically moves a centre by 0.1 eV, or by 0.3 for an early metal's d and 0.7 for a metal's p."}, "notes": ["Our DFT code projects the states on free atoms' orbitals, made orthogonal by Löwdin's method, and our own script averages over energy, so counts and shares are approximate.", "A shell's centre is the mean energy of the middle 80% of its filled states, over all its element's atoms, and its marks are the means around their 10% and 90% points. Its count includes its share of the bonds, so a formally empty shell has one too.", "What a shell has below the lowest energy that is counted, as in the 2s bands of N, O and F, is left out, so its count can be short.", "Energies are from the valence-band top, and states are counted down to −12 eV, or −17 for As 4s. A shell may have gaps between its marks, so its centre is a mean and needn't be a level. Weight in a distant band can pull a mark far out, and the centre too.", "The shares of the highest filled and the lowest empty state are means over any states that are degenerate with them. Those within 0.3 eV can differ, since a flatter band nearby can outweigh that state.", "The rest of the states lies in shells that aren't named, such as most elements' outer s, or in no orbital, as between the atoms. Most metals' empty p shells aren't projected on, so their neighbours' counts and shares take in part of that weight.", "The remaining notes are on the crystal's structure and ground state.", "In a wide-gap oxide of Ti, V, Nb, Ta, Mo or W, the gap in r²SCAN is typically 0 to 15% below the measured edge of absorption, by our tests."], "values": {"filled_shells": {"Al 3p": {"electrons_per_atom": 0.7, "centre_eV": -4.47, "lower_mark_eV": -7.6, "upper_mark_eV": -1.7}, "Nb 4d": {"electrons_per_atom": 2.5, "centre_eV": -4.05, "lower_mark_eV": -7.5, "upper_mark_eV": -2.1}, "As 4s": {"electrons_per_atom": 0.5, "centre_eV": -8.74, "lower_mark_eV": -9.2, "upper_mark_eV": -7.0}, "As 4p": {"electrons_per_atom": 1.1, "centre_eV": -4.8, "lower_mark_eV": -6.1, "upper_mark_eV": -1.9}, "O 2p": {"electrons_per_atom": 4.9, "centre_eV": -2.4, "lower_mark_eV": -6.1, "upper_mark_eV": -0.5}}, "shares_within_0.3_eV_of_the_valence_band_top_percent": {"O 2p": 98, "As 4p": 1, "the rest": 1}, "shares_within_0.3_eV_of_the_conduction_band_bottom_percent": {"Nb 4d": 65, "O 2p": 20, "As 4p": 5, "As 4s": 3, "the rest": 7}, "shares_of_the_highest_filled_state_percent": {"O 2p": 98, "As 4p": 1, "the rest": 1}, "shares_of_the_lowest_empty_state_percent": {"Nb 4d": 61, "O 2p": 19, "As 4s": 6, "As 4p": 5, "the rest": 9}}, "structure": {"cell": {"a": 8.75, "c": 23.016}, "sites": [["Al", "3a", 0, 0, 0.0011], ["Nb", "3a", 0, 0, 0.2171], ["Nb", "3a", 0, 0, 0.4968], ["Nb", "3a", 0, 0, 0.7113], ["As", "9b", 0.0091, 0.735, 0.1013], ["As", "9b", 0.0161, 0.2951, 0.6078], ["O", "9b", 0.0208, 0.1943, 0.5457], ["O", "9b", 0.0692, 0.8537, 0.7556], ["O", "9b", 0.0882, 0.8837, 0.0491], ["O", "9b", 0.1579, 0.4773, 0.9317], ["O", "9b", 0.1548, 0.6665, 0.1128], ["O", "9b", 0.1608, 0.6834, 0.8323], ["O", "9b", 0.196, 0.4608, 0.3264], ["O", "9b", 0.2035, 0.0834, 0.9541]], "relaxed_in": "r²SCAN", "starting_structure": "a guess, made by putting other elements into another crystal's structure, and relaxing or resizing it with learned potentials"}, "ground_state": {"method": "r²SCAN", "program": "our DFT code", "energy_above_hull_meV_per_atom": 0, "magnetic_order": "none"}, "run_times": {"this_property": ["Our DFT code, r²SCAN single point with density of states (34 atoms, 4×4×4 k-mesh, 8×8×8 k-mesh for the density of states): 2.3 min on 16 vCPUs (AMD EPYC)."]}}